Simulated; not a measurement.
{"material": "Pm-3m YZn(110) on P2₁/c As₂S₃(010)", "family": "metals on semiconductors and insulators", "design": {"substrate": "As2S3", "film": "YZn", "fit": 1}, "method": "Our DFT code. r²SCAN+rVV10 with PAW at 480 eV and a dipole correction, on two stoichiometric slabs that meet at one interface, in vacuum. A metal's slab is about 12 Å thick, and another's about 18 to 22 Å, or less in the densest crystals. The learned potential PET-MAD, with D3, thins the strained film, relaxes each slab's far face, and searches the placings of a few stored endings. It moves a magnetic metal, and some other magnets, only as a whole, and those thin as a usual metal does. For up to three pairs of endings, DFT then relaxes up to 6 Å on each side of the interface, with the rest of the film rigid, and the same atoms of each slab alone. The values are those of the pair with the highest work of separation less the cost of its two cuts, which is the potential's less what the bare slabs gain in DFT. Band edges are the unstrained bulk crystals' in HSE06, plus spin–orbit shifts from r²SCAN in VASP where an element is as heavy as Cu (in a magnet, only with Se, Br, Te or I). They are lined up by the atoms' potentials in each slab's middle, and followed to the interface along any field there. Where a metal's carriers enter r²SCAN's own bands, they are read just behind the relaxed atoms. The crystals were relaxed once beforehand in VASP's r²SCAN+rVV10, and PET-MAD ranked their faces.", "check_against_measurements": {"summary": "The barriers were compared with published measurements on 249 pairs, whatever face was measured and with a pair's two barriers related by its measured gap, and were 0.45 eV off for electrons and 0.53 for holes (root mean square), with the largest misses on wide gaps. Their differences between two substrates under one metal beat predicting none, though for electrons only narrowly without the gaps of over 5 eV, but those between two metals on one substrate didn't: they were 0.44 eV off against 0.38, though 70% of those measured at 0.2 eV or more had the right sign. The works were compared with those of 62 pairs, mostly from liquid drops on ceramics or glass and then raised by 28% (the median by which the solid metals' calculated surface energies exceed their liquids' measured surface tensions), and were 0.76 J/m² too high on average, most of all on nitrides, SiC and diamond, and their differences were worse than predicting none (1.04 against 0.54 J/m²). The dipole is unchecked. Where two metals' barriers were calculated to differ by 0.65 eV or more, the measured difference was typically a third of that, so a ranking of metals is the calculation's, and may not hold in real contacts. The 25 electron barriers that were calculated at 0.6 eV or less, with 1.5 eV or more for holes, were 0.5 eV too low on average. About a fifth of the library was added after this comparison: most of its magnets, ordered alloys and semimetals, every crystal of over 24 atoms, and those with Pr, Nd or a noble gas. Eleven electron barriers with those metals, seven of them Cr's, were then 0.77 eV off, or 0.43 without Cr on BN, which was 2.2 eV too low. Three more were stopped unfinished.", "properties": {"electron barrier": {"bar": "missed, with an error in a change of substrate of 0.63 eV, against a bar of 0.40 and 1.31 for predicting no change", "least_change_taken_as_resolved": "0.65 eV"}, "hole barrier": {"bar": "missed, with an error in a change of substrate of 0.80 eV, against a bar of 0.40 and 1.71 for predicting no change", "least_change_taken_as_resolved": "0.8 eV"}}, "failed": {"a barrier's change between two metals on one substrate": "an error of 0.44 eV, against a bar of 0.40 and 0.38 for predicting no change", "work of separation": "an error in a change of 1.04 J/m², against a bar of 0.45 and 0.54 for predicting no change"}}, "known_limit": "Against measurements of liquid metals on crystals with a gap, this method's works of separation did worse than predicting no change. They are those of ideal, clean faces, and can be many times the measured ones, above all on diamond, SiC and nitrides.", "no_result": "In the learned potential PET-MAD the two crystals' atoms mix at once, so the search found no abrupt interface.", "run_times": ["HSE06 band edges of a bulk crystal in our DFT code (20 atoms): 20 s on 16 vCPUs (AMD EPYC).", "r²SCAN+rVV10 potentials and edges of a bulk crystal in our DFT code (20 atoms): 8 s on 16 vCPUs (AMD EPYC)."]}